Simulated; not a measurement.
{"material": "Cmcm SnSe(010) on P6₃/mmc InSe(0001)", "family": "junctions of semiconductors and insulators", "design": {"substrate": "InSe", "film": "SnSe Cmcm", "fit": 1}, "method": "One abrupt interface between two stoichiometric slabs in vacuum, at 0 K, with the film strained to the substrate. Indices are on the axes of each space group's standard setting. Each crystal was relaxed beforehand in r²SCAN+rVV10 in VASP. The learned potential PET-MAD ranked its faces and endings, and with D3 chose the arrangement, and but for magnetic metals and some other magnets set the film's thinning and inner displacements and each slab's far face, which DFT holds as they are. r²SCAN+rVV10 in our DFT code (PAW, 480 eV, dipole correction) relaxed up to 6 Å on each side of the interface, and the same atoms of each slab alone, for up to three pairs of endings. The values are those of the pair with the highest work of separation less the cost of its two cuts, which is the potential's less what the bare slabs gain in DFT. Band edges are those of the unstrained bulk crystals in HSE06, plus any spin–orbit shift from r²SCAN in VASP, lined up by the atoms' potentials in each slab's middle, and followed to the interface along any field there.", "check_against_measurements": {"summary": "The valence offsets were compared with published measurements on 103 pairs, whatever face was measured, and the conduction offsets on 40, many of them derived from measured gaps. They were 0.91 and 0.93 eV off (root mean square). Half of the valence offsets were within 0.38 eV, but 19 missed by over 1 eV, and the worst by 3.9 eV. Sorted afterwards, those with a face that is said to be made neutral by a partly filled plane, or with a warning of a field, did no better than predicting no change, and those with a gap of over 6 eV were about 1.2 eV off. The work and the dipole are unchecked. About a fifth of the library was added after this comparison: most of its magnets, ordered alloys and semimetals, every crystal of over 24 atoms, and those with Pr, Nd or a noble gas.", "properties": {"valence offset": {"bar": "missed, with a mean error in a change of 0.92 eV, against a bar of 0.35 and 1.76 for predicting no change", "least_change_taken_as_resolved": "0.95 eV"}, "conduction offset": {"bar": "missed, with a mean error in a change of 0.70 eV, against a bar of 0.35 and 1.42 for predicting no change", "least_change_taken_as_resolved": "0.95 eV"}}}, "known_limit": "Our DFT code often warns that a k-mesh, which is shifted off Γ, lacks the crystal's symmetry. For 107 bulk crystals with that warning, the HSE06 gaps were within 0.1 eV of VASP's. Its effect on the slabs is untested.", "warnings": ["Nothing tests how far the two crystals would react in time, or whether this interface could be grown. Other faces, endings or oxygen contents can give very different values."], "caution": "Some of these results are doubtful; see the notes after them.", "substrate": {"formula": "InSe", "space_group": "P6_3/mmc", "lattice_lengths_A": [4.026, 4.026, 16.911], "face": "(0001)", "cells_in_the_ending": 1, "outer_planes_before_relaxing": "Se, In at 1.3 Å", "on_the_relaxed_bare_face": "each element's outermost atom lies at a depth of 0.0 Å for Se and 1.3 Å for In", "hse06_gap_eV": 1.12, "r2scan_rvv10_gap_without_spin_orbit_coupling_eV": 0.81, "spin_orbit_coupling_included": true, "bare_ionisation_energy_eV": 5.69, "bare_electron_affinity_eV": 4.57}, "film": {"formula": "SnSe", "space_group": "Cmcm", "lattice_lengths_A": [4.255, 11.738, 4.228], "face": "(010)", "cells_in_the_ending": 1, "outer_planes_before_relaxing": "SnSe, SnSe at 2.8 Å", "on_the_relaxed_bare_face": "each element's outermost atom lies at a depth of 0.0 Å for Sn and 0.5 Å for Se", "note": "The lattice lengths are the unstrained crystal's, and the bare levels the strained film's.", "hse06_gap_eV": 0.49, "r2scan_rvv10_gap_without_spin_orbit_coupling_eV": 0.32, "spin_orbit_coupling_included": true, "bare_ionisation_energy_eV": 4.33, "bare_electron_affinity_eV": 3.84}, "fit": "5 cells of SnSe(010) on 6 of InSe(0001), with [001] along [11-20], in 84.2 Å² and 152 atoms; the film is strained by −1.7% and −4.8% in the plane and +1.8% along its normal", "values": {"valence_offset_eV": 1.26, "conduction_offset_eV": 0.63, "work_of_separation_J_per_m2": 0.31, "shortest_distance_across_A": 3.4, "interface_dipole_eV": -0.1, "alignment": "a broken gap (type III), with the lower conduction edge in InSe and the higher valence edge in SnSe"}, "standard_errors": {"valence_offset_eV": 0.2, "conduction_offset_eV": 0.2, "interface_dipole_eV": 0.2}, "definitions": {"valence_offset_eV": "The film's valence edge less the substrate's.", "conduction_offset_eV": "The film's conduction edge less the substrate's.", "work_of_separation_J_per_m2": "The energy to part the interface into two relaxed slabs, with the film still strained.", "shortest_distance_across_A": "The shortest distance between an atom of the substrate and one of the film.", "interface_dipole_eV": "How far joining raises the film's levels against the substrate's, from where a common vacuum level puts them.", "standard_errors": "Rough allowances for tied endings, a field in a slab, charge in r²SCAN's bands or a semimetal's gap on the k-mesh. They aren't statistical, and leave out the method's own error."}, "search": ["the learned potential PET-MAD, with D3's dispersion, relaxed 32 placings, and has a work of separation of 0.35 J/m² for this one", "InSe ends, before relaxing and in one cell of its face, in Se, In at 1.3 Å", "SnSe ends, before relaxing and in one cell of its face, in SnSe, SnSe at 2.8 Å"], "other_endings": [], "bonding": "shortest distance across 3.40 Å (Sn–Se, the film's atom first); contacts within 1.17 times their covalent radii and 0.7 Å of both atoms' shortest: none", "structure": {"cell_A": [[4.026, 0.0, 0.0], [0.0, 20.918, 0.0], [0.0, 0.0, 60.48]], "symbols": "Se In In Se Se In In Se Se In In Se Se In In Se Se In In Se Se In In Se Se In In Se Se In In Se Se In In Se Se In In Se Se In In Se Se In In Se Se In In Se Se In In Se Se In In Se Se In In Se Se In In Se Se In In Se Sn Se Se Sn Sn Se Se Sn Sn Se Se Sn Sn Se Se Sn Sn Se Se Sn Sn Se Se Sn Sn Se Se Sn Sn Se Se Sn Sn Se Se Sn Sn Se Se Sn Sn Se Se Sn Sn Se Se Sn Sn Se Se Sn Sn Se Se Sn Sn Se Se Sn Sn Se Se Sn Sn Se Se Sn Sn Se Se Sn Sn Se Se Sn Sn Se Se Sn", "substrate_atoms": 72, "positions_from_the_learned_potential_A": [[0.01, 2.33, 6.98], [2.02, 1.17, 8.25], [2.01, 1.16, 11.05], [0.0, 2.32, 12.32], [2.01, 1.16, 15.45], [0.0, 2.32, 16.72], [0.0, 2.32, 19.51], [2.01, 1.16, 20.77], [0.0, 2.32, 23.9], [2.01, 1.16, 25.16], [2.01, 1.15, 27.96], [4.02, 2.3, 29.26], [2.02, 5.82, 6.98], [0.01, 4.66, 8.25], [0.0, 4.65, 11.05], [2.01, 5.81, 12.32], [0.0, 4.65, 15.45], [2.01, 5.81, 16.72], [2.01, 5.81, 19.51], [0.0, 4.65, 20.77], [2.01, 5.81, 23.9], [4.03, 4.65, 25.17], [4.02, 4.62, 27.97], [2.01, 5.8, 29.26], [0.01, 9.3, 6.98], [2.02, 8.14, 8.25], [2.01, 8.13, 11.05], [0.0, 9.3, 12.32], [2.01, 8.13, 15.45], [0.0, 9.3, 16.72], [0.0, 9.3, 19.51], [2.01, 8.13, 20.77], [0.0, 9.3, 23.9], [2.01, 8.13, 25.16], [2.01, 8.11, 27.95], [4.02, 9.27, 29.25], [2.02, 12.79, 6.98], [0.01, 11.63, 8.25], [0.0, 11.62, 11.05], [2.01, 12.78, 12.32], [0.0, 11.62, 15.45], [2.01, 12.78, 16.72], [2.01, 12.78, 19.51], [0.0, 11.62, 20.77], [2.01, 12.78, 23.9], [4.02, 11.62, 25.16], [4.02, 11.59, 27.96], [2.01, 12.77, 29.23], [0.01, 16.28, 6.98], [2.02, 15.11, 8.25], [2.01, 15.11, 11.05], [0.0, 16.27, 12.32], [2.01, 15.11, 15.45], [0.0, 16.27, 16.72], [0.0, 16.27, 19.51], [2.01, 15.11, 20.77], [0.0, 16.27, 23.9], [2.01, 15.11, 25.16], [2.01, 15.11, 27.96], [4.02, 16.26, 29.26], [2.02, 19.76, 6.98], [0.01, 18.6, 8.25], [0.0, 18.59, 11.05], [2.01, 19.76, 12.32], [0.0, 18.59, 15.45], [2.01, 19.76, 16.72], [2.01, 19.76, 19.51], [0.0, 18.59, 20.77], [2.01, 19.76, 23.9], [4.02, 18.6, 25.16], [0.0, 18.57, 27.95], [2.02, 19.73, 29.24], [3.84, 3.98, 53.5], [1.83, 1.89, 53.12], [3.84, 3.99, 50.77], [1.8, 1.89, 50.39], [3.83, 1.9, 47.49], [1.82, 4.0, 47.14], [3.84, 1.91, 44.74], [1.82, 4.0, 44.39], [3.83, 4.0, 41.51], [1.82, 1.9, 41.16], [3.84, 4.0, 38.77], [1.82, 1.91, 38.42], [3.97, 2.22, 35.56], [1.96, 20.86, 35.22], [3.98, 2.03, 32.86], [1.96, 4.21, 32.38], [3.84, 20.72, 53.5], [1.83, 18.63, 53.12], [3.84, 20.73, 50.77], [1.8, 18.62, 50.39], [3.83, 18.64, 47.49], [1.82, 20.73, 47.14], [3.84, 18.65, 44.74], [1.82, 20.74, 44.39], [3.83, 20.73, 41.51], [1.82, 18.64, 41.16], [3.84, 20.74, 38.77], [1.82, 18.65, 38.42], [3.98, 18.93, 35.49], [1.96, 16.68, 35.11], [3.98, 18.78, 32.74], [1.96, 0.06, 32.47], [3.84, 16.53, 53.5], [1.83, 14.44, 53.12], [3.84, 16.54, 50.77], [1.8, 14.44, 50.39], [3.83, 14.46, 47.49], [1.82, 16.55, 47.14], [3.84, 14.46, 44.74], [1.82, 16.55, 44.39], [3.83, 16.55, 41.51], [1.82, 14.46, 41.16], [3.84, 16.55, 38.77], [1.82, 14.46, 38.42], [3.98, 14.77, 35.47], [1.96, 12.5, 35.31], [3.98, 14.58, 32.75], [1.97, 16.8, 32.36], [3.84, 12.35, 53.5], [1.83, 10.26, 53.12], [3.84, 12.36, 50.77], [1.8, 10.26, 50.39], [3.83, 10.27, 47.49], [1.82, 12.36, 47.14], [3.84, 10.28, 44.74], [1.82, 12.37, 44.39], [3.83, 12.36, 41.51], [1.82, 10.27, 41.16], [3.84, 12.37, 38.77], [1.82, 10.28, 38.42], [3.98, 10.55, 35.51], [1.96, 8.3, 35.12], [3.98, 10.38, 32.78], [1.97, 12.59, 32.55], [3.84, 8.17, 53.5], [1.83, 6.07, 53.12], [3.84, 8.18, 50.77], [1.8, 6.07, 50.39], [3.83, 6.09, 47.49], [1.82, 8.18, 47.14], [3.84, 6.09, 44.74], [1.82, 8.19, 44.39], [3.83, 8.18, 41.51], [1.82, 6.09, 41.16], [3.84, 8.19, 38.77], [1.82, 6.1, 38.42], [3.98, 6.38, 35.49], [1.96, 4.13, 35.16], [3.98, 6.18, 32.75], [1.96, 8.41, 32.37]], "relaxed_positions_A": [[0.01, 2.33, 6.98], [2.02, 1.17, 8.25], [2.01, 1.16, 11.05], [0.0, 2.32, 12.32], [2.01, 1.16, 15.45], [0.0, 2.32, 16.72], [0.0, 2.32, 19.51], [2.01, 1.16, 20.77], [0.0, 2.32, 23.9], [2.01, 1.16, 25.17], [2.01, 1.16, 27.97], [4.03, 2.32, 29.25], [2.02, 5.82, 6.98], [0.01, 4.66, 8.25], [0.0, 4.65, 11.05], [2.01, 5.81, 12.32], [0.0, 4.65, 15.45], [2.01, 5.81, 16.72], [2.01, 5.81, 19.51], [0.0, 4.65, 20.77], [2.01, 5.81, 23.9], [4.03, 4.65, 25.18], [4.03, 4.65, 27.98], [2.01, 5.83, 29.24], [0.01, 9.3, 6.98], [2.02, 8.14, 8.25], [2.01, 8.13, 11.05], [0.0, 9.3, 12.32], [2.01, 8.13, 15.45], [0.0, 9.3, 16.72], [0.0, 9.3, 19.51], [2.01, 8.13, 20.77], [0.0, 9.3, 23.9], [2.01, 8.14, 25.17], [2.01, 8.14, 27.95], [4.03, 9.3, 29.22], [2.02, 12.79, 6.98], [0.01, 11.63, 8.25], [0.0, 11.62, 11.05], [2.01, 12.78, 12.32], [0.0, 11.62, 15.45], [2.01, 12.78, 16.72], [2.01, 12.78, 19.51], [0.0, 11.62, 20.77], [2.01, 12.78, 23.9], [4.03, 11.62, 25.16], [4.03, 11.62, 27.94], [2.01, 12.79, 29.2], [0.01, 16.28, 6.98], [2.02, 15.11, 8.25], [2.01, 15.11, 11.05], [0.0, 16.27, 12.32], [2.01, 15.11, 15.45], [0.0, 16.27, 16.72], [0.0, 16.27, 19.51], [2.01, 15.11, 20.77], [0.0, 16.27, 23.9], [2.01, 15.11, 25.16], [2.01, 15.12, 27.95], [4.03, 16.26, 29.24], [2.02, 19.76, 6.98], [0.01, 18.6, 8.25], [0.0, 18.59, 11.05], [2.01, 19.76, 12.32], [0.0, 18.59, 15.45], [2.01, 19.76, 16.72], [2.01, 19.76, 19.51], [0.0, 18.59, 20.77], [2.01, 19.76, 23.9], [4.03, 18.59, 25.16], [-0.0, 18.57, 27.95], [2.01, 19.73, 29.22], [4.03, 4.19, 53.48], [2.02, 2.1, 53.1], [4.03, 4.2, 50.75], [1.99, 2.1, 50.38], [4.03, 2.11, 47.47], [2.02, 4.2, 47.12], [4.03, 2.12, 44.73], [2.01, 4.21, 44.38], [4.03, 4.2, 41.5], [2.02, 2.11, 41.15], [4.03, 4.21, 38.75], [2.01, 2.12, 38.4], [4.02, 2.09, 35.63], [2.02, 20.94, 35.2], [4.03, 2.13, 32.93], [2.02, 4.16, 32.43], [4.03, 20.93, 53.48], [2.02, 18.83, 53.1], [4.03, 20.93, 50.75], [1.99, 18.83, 50.38], [4.03, 18.85, 47.47], [2.02, 20.94, 47.12], [4.03, 18.85, 44.73], [2.01, 20.95, 44.38], [4.03, 20.94, 41.5], [2.02, 18.85, 41.15], [4.03, 20.94, 38.75], [2.01, 18.85, 38.4], [4.02, 18.82, 35.53], [2.02, 16.76, 35.13], [4.03, 18.88, 32.79], [2.02, 0.04, 32.48], [4.03, 16.74, 53.48], [2.02, 14.65, 53.1], [4.03, 16.75, 50.75], [1.99, 14.65, 50.38], [4.03, 14.66, 47.47], [2.02, 16.76, 47.12], [4.03, 14.67, 44.73], [2.01, 16.76, 44.38], [4.03, 16.76, 41.5], [2.02, 14.66, 41.15], [4.03, 16.76, 38.75], [2.01, 14.67, 38.4], [4.02, 14.65, 35.53], [2.02, 12.56, 35.31], [4.03, 14.67, 32.78], [2.02, 16.75, 32.41], [4.03, 12.56, 53.48], [2.02, 10.47, 53.1], [4.03, 12.57, 50.75], [1.99, 10.46, 50.38], [4.03, 10.48, 47.47], [2.02, 12.57, 47.12], [4.03, 10.49, 44.73], [2.01, 12.58, 44.38], [4.03, 12.57, 41.5], [2.02, 10.48, 41.15], [4.03, 12.58, 38.75], [2.01, 10.49, 38.4], [4.02, 10.41, 35.55], [2.02, 8.36, 35.12], [4.03, 10.45, 32.82], [2.02, 12.54, 32.6], [4.03, 8.38, 53.48], [2.02, 6.28, 53.1], [4.03, 8.38, 50.75], [1.99, 6.28, 50.38], [4.03, 6.3, 47.47], [2.02, 8.39, 47.12], [4.03, 6.3, 44.73], [2.01, 8.4, 44.38], [4.03, 8.39, 41.5], [2.02, 6.3, 41.15], [4.03, 8.39, 38.75], [2.01, 6.3, 38.4], [4.02, 6.25, 35.55], [2.02, 4.2, 35.15], [4.03, 6.27, 32.81], [2.02, 8.35, 32.4]], "largest_force_eV_per_A": 0.016}, "notes_on_the_results": {"warnings": ["In r²SCAN's narrower gaps the two crystals' bands overlap, so charge that passes between them may make the offsets too small."]}, "run_times": ["structure search with the learned potential PET-MAD and D3 (152 atoms): 119 s on 16 vCPUs (AMD EPYC).", "r²SCAN+rVV10 potentials and edges of a bulk crystal in our DFT code, 2 runs (4 to 8 atoms): 6 to 8 s each on 16 vCPUs (AMD EPYC, Intel Xeon).", "HSE06 band edges of a bulk crystal in our DFT code, 2 runs (4 to 8 atoms): 9 to 14 s each on 16 vCPUs (AMD EPYC, Intel Xeon).", "r²SCAN+rVV10 relaxation of a slab in our DFT code, 3 runs (72 to 152 atoms): 65 to 1,702 s each on 16 vCPUs (AMD EPYC, Intel Xeon).", "r²SCAN+rVV10 single point of a slab in our DFT code (152 atoms): 275 s on 60 vCPUs (Intel Xeon).", "r²SCAN+rVV10 single point of a slab in our DFT code, 2 runs (72 to 80 atoms): 79 to 114 s each on 16 vCPUs (AMD EPYC, Intel Xeon)."]}